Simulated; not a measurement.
{"formula": "SrInAsO", "space_group": "P6_3mc", "property": "band gap", "method": {"name": "HSE06, without phonons or spin–orbit coupling, but for the values that name the coupling", "program": "dft", "known_error": "In our tests on 150 semiconductors to which it gave 1 to 4 eV, HSE06 missed the measured gap by 0.3 eV on average, and was up to about 1 eV too narrow in ionic ones."}, "notes": ["In our tests on 16 gaps under 4 eV, HSE06 with the coupling was 0.2 eV narrower than measured on average, and it can be 1 eV narrower in an ionic crystal."], "values": {"band_gap_eV": 1.72, "gap_type": "direct", "valence_top_at": "Γ", "conduction_bottom_at": "Γ", "least_direct_gap_eV": 1.72, "band_gap_with_spin_orbit_eV": 1.62}, "structure": {"cell": {"a": 4.184, "c": 12.24}, "sites": [["Sr", "2b", "1/3", "2/3", 0], ["In", "2a", 0, 0, 0.224], ["As", "2b", "1/3", "2/3", 0.3059], ["O", "2a", 0, 0, 0.0539]], "relaxed_in": "r²SCAN", "starting_structure": "a guess, made by putting other elements into another crystal's structure, and relaxing or resizing it with learned potentials"}, "ground_state": {"method": "r²SCAN", "program": "dft", "energy_above_hull_meV_per_atom": 1, "band_gap_eV": 1.41, "magnetic_order": "none"}, "notes_on_the_results": {"notes": ["The gap with spin–orbit coupling is HSE06's, less the 0.10 eV that the coupling takes from the gap in r²SCAN on this structure."]}, "run_times": {"this_property": ["HSE06 single point with band energies (8 atoms, 147 k-points, bands at 1 k-point): 29 s on 16 vCPUs (AMD EPYC).", "r²SCAN+SOC single point with band energies (8 atoms, 72 k-points, with a search for the band edges over many further k-points): 19 s on 16 vCPUs (AMD EPYC).", "Together these used 13 vCPU-minutes.", "Of these, the runs added for a study of the band edges with spin–orbit coupling (methods run: r²SCAN+SOC) used 5.1 vCPU-minutes.", "A calculation may also rest on runs that weren't added for it."]}}